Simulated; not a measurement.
{"material": "Pm-3n Nb₃Au(100) on Pca2₁ HfO₂(100)", "family": "metals on semiconductors and insulators", "design": {"substrate": "HfO2 Pca2_1", "film": "Nb3Au", "fit": 1}, "method": "One abrupt interface between two stoichiometric slabs in vacuum, at 0 K, with the film strained to the substrate. Indices are on the axes of each space group's standard setting. Each crystal was relaxed beforehand in r²SCAN+rVV10 in VASP. The learned potential PET-MAD ranked its faces and endings, and with D3 chose the arrangement, and but for magnetic metals and some other magnets set the film's thinning and inner displacements and each slab's far face, which DFT holds as they are. r²SCAN+rVV10 in our DFT code (PAW, 480 eV, dipole correction) relaxed up to 6 Å on each side of the interface, and the same atoms of each slab alone, for up to three pairs of endings. The values are those of the pair with the highest work of separation less the cost of its two cuts, which is the potential's less what the bare slabs gain in DFT. Band edges are those of the unstrained bulk crystals in HSE06, plus any spin–orbit shift from r²SCAN in VASP, lined up by the atoms' potentials in each slab's middle, and followed to the interface along any field there.", "check_against_measurements": {"summary": "The barriers were compared with published measurements on 249 pairs, whatever face was measured and with a pair's two barriers related by its measured gap, and were 0.45 eV off for electrons and 0.53 for holes (root mean square), with the largest misses on wide gaps. Their differences between two substrates under one metal beat predicting none, though for electrons only narrowly without the gaps of over 5 eV, but those between two metals on one substrate didn't: they were 0.44 eV off against 0.38, though 70% of those measured at 0.2 eV or more had the right sign. The works were compared with those of 62 pairs, mostly from liquid drops on ceramics or glass and then raised by 28% (the median by which the solid metals' calculated surface energies exceed their liquids' measured surface tensions), and were 0.76 J/m² too high on average, most of all on nitrides, SiC and diamond, and their differences were worse than predicting none (1.04 against 0.54 J/m²). The dipole is unchecked. Where two metals' barriers were calculated to differ by 0.65 eV or more, the measured difference was typically a third of that, so a ranking of metals is the calculation's, and may not hold in real contacts. The 25 electron barriers that were calculated at 0.6 eV or less, with 1.5 eV or more for holes, were 0.5 eV too low on average. About a fifth of the library was added after this comparison: most of its magnets, ordered alloys and semimetals, every crystal of over 24 atoms, and those with Pr, Nd or a noble gas. Eleven electron barriers with those metals, seven of them Cr's, were then 0.77 eV off, or 0.43 without Cr on BN, which was 2.2 eV too low. Three more were stopped unfinished.", "properties": {"electron barrier": {"bar": "missed, with an error in a change of substrate of 0.63 eV, against a bar of 0.40 and 1.31 for predicting no change", "least_change_taken_as_resolved": "0.65 eV"}, "hole barrier": {"bar": "missed, with an error in a change of substrate of 0.80 eV, against a bar of 0.40 and 1.71 for predicting no change", "least_change_taken_as_resolved": "0.8 eV"}}, "failed": {"a barrier's change between two metals on one substrate": "an error of 0.44 eV, against a bar of 0.40 and 0.38 for predicting no change", "work of separation": "an error in a change of 1.04 J/m², against a bar of 0.45 and 0.54 for predicting no change"}}, "known_limit": "Against measurements of liquid metals on crystals with a gap, this method's works of separation did worse than predicting no change. They are those of ideal, clean faces, and can be many times the measured ones, above all on diamond, SiC and nitrides.", "warnings": ["Nothing tests how far the two crystals would react in time, or whether this interface could be grown. Other faces, endings or oxygen contents can give very different values."], "caution": "Some of these results are doubtful; see the notes after them.", "substrate": {"formula": "HfO2", "space_group": "Pca2_1", "lattice_lengths_A": [5.223, 5.015, 5.037], "face": "(100)", "cells_in_the_ending": 1, "outer_planes_before_relaxing": "O, O at 0.5 Å, Hf at 1.1 Å, Hf at 1.4 Å (the cut goes through a plane of O₂, and leaves it partly filled, with O)", "on_the_relaxed_bare_face": "each element's outermost atom lies at a depth of 0.0 Å for O and 0.9 Å for Hf", "hse06_gap_eV": 6.04, "r2scan_rvv10_gap_without_spin_orbit_coupling_eV": 4.95, "spin_orbit_coupling_included": true, "bare_ionisation_energy_eV": 8.79, "bare_electron_affinity_eV": 2.75}, "film": {"formula": "Nb3Au", "space_group": "Pm-3n", "lattice_lengths_A": [5.203, 5.203, 5.203], "face": "(100)", "cells_in_the_ending": 1, "outer_planes_before_relaxing": "Nb, Nb₂Au at 1.3 Å, Nb at 2.6 Å", "on_the_relaxed_bare_face": "each element's outermost atom lies at a depth of 0.0 Å for Nb and 1.0 Å for Au", "note": "The lattice lengths are the unstrained crystal's, and the bare levels the strained film's.", "bare_work_function_eV": 3.68}, "fit": "1 cell of Nb₃Au(100) on 1 of HfO₂(100), with [001] along [010], in 25.3 Å² and 62 atoms; the film is strained by −3.2% and −3.6% in the plane and +2.5% along its normal", "values": {"electron_barrier_eV": 1.25, "hole_barrier_eV": 4.79, "work_of_separation_J_per_m2": 2.52, "shortest_distance_across_A": 2.2, "interface_dipole_eV": -0.32}, "standard_errors": {}, "definitions": {"electron_barrier_eV": "The substrate's conduction edge less the Fermi level.", "hole_barrier_eV": "The Fermi level less the substrate's valence edge.", "work_of_separation_J_per_m2": "The energy to part the interface into two relaxed slabs, with the film still strained.", "shortest_distance_across_A": "The shortest distance between an atom of the substrate and one of the film.", "interface_dipole_eV": "How far joining raises the film's levels against the substrate's, from where a common vacuum level puts them."}, "search": ["the learned potential PET-MAD, with D3's dispersion, relaxed 32 placings of 2 pairs of endings, and has a work of separation of 2.80 J/m² for this one", "HfO₂ ends, before relaxing and in one cell of its face, in O, O at 0.5 Å, Hf at 1.1 Å, Hf at 1.4 Å (the cut goes through a plane of O₂, and leaves it partly filled, with O)", "Nb₃Au ends, before relaxing and in one cell of its face, in Nb, Nb₂Au at 1.3 Å, Nb at 2.6 Å"], "other_endings": ["in the same DFT with Nb₃Au ending in Nb₂Au, Nb at 1.3 Å, Nb₂Au at 2.6 Å, which ranks 0.27 J/m² behind: electron barrier 1.62 eV, hole barrier 4.42 eV, dipole +0.28 eV and work of separation 2.21 J/m², with a bare work function of 4.66 eV for Nb₃Au and Nb–O nearest across (its joined cell's furthest atom, of O, moved 0.36 Å)"], "bonding": "shortest distance across 2.20 Å (Nb–O, the film's atom first); contacts within 1.17 times their covalent radii and 0.7 Å of both atoms' shortest: Nb–O 23.8 per nm² at 2.20–2.68 Å, Au–Hf 4.0 per nm² at 3.42 Å", "structure": {"cell_A": [[5.015, 0.0, 0.0], [0.0, 5.037, 0.0], [0.0, 0.0, 44.8]], "symbols": "O O Hf Hf O O O O Hf Hf O O O O Hf Hf O O O O Hf Hf O O O O Hf Hf O O O O Hf Hf O O O O Hf Hf O O Nb Nb Au Nb Nb Nb Au Nb Nb Nb Au Nb Nb Nb Au Nb Nb Nb Au Nb", "substrate_atoms": 42, "positions_from_the_learned_potential_A": [[0.01, 3.82, 7.15], [2.46, 1.13, 7.34], [1.2, 2.53, 8.08], [3.79, 4.99, 8.27], [2.72, 3.43, 8.95], [0.08, 1.29, 9.2], [0.11, 3.79, 9.74], [2.74, 0.84, 10.08], [3.82, 2.52, 10.67], [1.18, 5.01, 11.0], [2.18, 3.27, 11.57], [4.83, 1.26, 11.99], [4.82, 3.77, 12.3], [2.15, 0.69, 12.79], [1.17, 2.52, 13.3], [3.85, 0.0, 13.64], [2.87, 3.21, 14.16], [0.2, 1.26, 14.7], [0.2, 3.78, 14.86], [2.87, 0.69, 15.4], [3.85, 2.52, 15.92], [1.17, 0.0, 16.26], [2.15, 3.21, 16.77], [4.81, 1.26, 17.31], [4.81, 3.78, 17.47], [2.15, 0.69, 18.01], [1.17, 2.52, 18.53], [3.85, 0.0, 18.87], [2.87, 3.21, 19.39], [0.18, 1.26, 19.94], [0.22, 3.78, 20.1], [2.84, 0.7, 20.71], [3.83, 2.52, 21.12], [1.14, 5.01, 21.46], [2.18, 3.26, 22.1], [4.87, 1.26, 22.5], [4.78, 3.74, 22.67], [2.08, 0.74, 23.59], [1.11, 2.58, 23.82], [3.92, 0.0, 23.99], [2.78, 3.46, 24.78], [4.9, 1.39, 25.11], [4.06, 3.4, 37.49], [4.06, 0.76, 37.49], [1.56, 2.08, 37.65], [1.55, 4.6, 36.41], [0.31, 2.07, 35.01], [2.79, 2.07, 35.01], [4.06, 4.59, 34.91], [1.55, 4.59, 33.69], [4.05, 3.35, 32.34], [4.06, 0.81, 32.33], [1.55, 2.08, 32.34], [1.55, 4.61, 31.0], [0.3, 2.09, 29.75], [2.8, 2.1, 29.76], [4.06, 4.57, 29.62], [1.55, 4.75, 28.34], [4.02, 3.45, 26.59], [4.04, 0.86, 27.11], [1.54, 2.31, 27.22], [1.41, 4.91, 25.67]], "relaxed_positions_A": [[0.01, 3.82, 7.15], [2.46, 1.13, 7.34], [1.2, 2.53, 8.08], [3.79, 4.99, 8.27], [2.72, 3.43, 8.95], [0.08, 1.29, 9.2], [0.11, 3.79, 9.74], [2.74, 0.84, 10.08], [3.82, 2.52, 10.67], [1.18, 5.01, 11.0], [2.18, 3.27, 11.57], [4.83, 1.26, 11.99], [4.82, 3.77, 12.3], [2.15, 0.69, 12.79], [1.17, 2.52, 13.3], [3.85, 0.0, 13.64], [2.87, 3.21, 14.16], [0.2, 1.26, 14.7], [0.2, 3.78, 14.86], [2.87, 0.69, 15.4], [3.85, 2.52, 15.92], [1.17, 0.0, 16.26], [2.15, 3.21, 16.77], [4.81, 1.26, 17.31], [4.81, 3.78, 17.47], [2.15, 0.69, 18.01], [1.17, 2.52, 18.53], [3.85, 0.0, 18.87], [2.87, 3.21, 19.39], [0.19, 1.26, 19.9], [0.22, 3.79, 20.09], [2.86, 0.69, 20.67], [3.85, 2.52, 21.14], [1.17, 5.01, 21.5], [2.18, 3.23, 22.07], [4.84, 1.24, 22.46], [4.8, 3.73, 22.67], [2.06, 0.68, 23.45], [1.11, 2.53, 23.84], [3.89, -0.02, 23.98], [2.77, 3.42, 24.72], [4.9, 1.34, 25.07], [4.08, 3.42, 37.53], [4.08, 0.78, 37.53], [1.57, 2.1, 37.69], [1.57, 4.62, 36.45], [0.33, 2.1, 35.05], [2.81, 2.09, 35.05], [4.08, 4.61, 34.95], [1.57, 4.62, 33.73], [4.07, 3.37, 32.38], [4.07, 0.83, 32.37], [1.56, 2.1, 32.38], [1.56, 4.62, 31.04], [0.33, 2.08, 29.76], [2.8, 2.09, 29.78], [4.08, 4.56, 29.66], [1.58, 4.67, 28.36], [3.99, 3.37, 26.55], [4.05, 0.76, 27.09], [1.55, 2.22, 27.22], [1.39, 4.83, 25.72]], "largest_force_eV_per_A": 0.046}, "notes_on_the_results": {"warnings": ["HfO₂'s bare levels, and so the dipole, are those of its partly filled plane, and may be far from a real surface's. So may the line-up, where the crystals hardly bond."]}, "run_times": ["structure search with the learned potential PET-MAD and D3 (62 atoms): 188 s on 16 vCPUs (AMD EPYC).", "r²SCAN+rVV10 potentials and edges of a bulk crystal in our DFT code (12 atoms): 10 s on 16 vCPUs (Intel Xeon).", "HSE06 band edges of a bulk crystal in our DFT code (12 atoms): 11 s on 16 vCPUs (AMD EPYC).", "r²SCAN+rVV10 relaxation of a slab in our DFT code, 5 runs (20 to 62 atoms): 57 to 524 s each on 16 vCPUs (AMD EPYC, Intel Xeon).", "r²SCAN+rVV10 single point of a slab in our DFT code, 5 runs (20 to 62 atoms): 13 to 115 s each on 16 vCPUs (AMD EPYC, Intel Xeon)."]}